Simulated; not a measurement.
{"subject": "Diffusion of H as an interstitial along the coincidence interface of Si-terminated CoSi2(111) with Si-terminated 3C-SiC(111)", "series": ["Interstitials diffusing along the coincidence interface of Si-terminated CoSi2(111) with Si-terminated 3C-SiC(111), in which the moving element changes", "Diffusion of H as an interstitial along interfaces of CoSi2 (fluorite), in which the liner or cap changes"], "method": "Plane-wave PAW r²SCAN, at a cutoff of 510 eV, with no spin–orbit coupling, zero-point energy, tunnelling or entropy. The periodic cell has 212 sites and one defect, 11.3 Å from its images. Its size is fixed, as are the atoms at its second interface, 12.5 Å away through the CoSi2 and 10.1 Å on the other side. The perfect crystal's cell has 96 sites, and meshes that are about as dense. A learned potential proposed the defect's forms and the hops between them, some of several atoms at once, from 4.5 Å into the CoSi2, where heights are negative, to 1.0 Å beyond the interface. The guest wasn't tried on the sites of the SiC or inside that, where it may lie lower. An optimiser of ours then relaxed on r²SCAN's forces the forms that might be lowest, and the forms and saddles of the lowest routes, aiming at 0.03 eV/Å, on 4 k-points and with a Gaussian smearing of 0.25 eV. Those runs had no spin. For some lesser hop it found only a path that stays under the route's top, and no saddle. Hops in which atoms pass from site to site in a ring round the cell, or that take an antisite about half its width from the rest of the defect, were left out. Each relaxed hop was traced from end to end, in steps that move no atom by more than about 0.7 Å, so a short one may have no points but its ends and its top. No frequencies were calculated. Each energy is a single point on 25 k-points, with a search for lower electronic states, extrapolated from a smearing of 0.15 eV. There the program solves a few k-points and interpolates to the rest, and the search's trials take a coarser mesh. The other methods are such single points on r²SCAN's deciding structures, on 25 k-points, scaled to their own volume of CoSi2: PBEsol (480 eV, lengths × 0.9993) and RPBE (480 eV, lengths × 1.0144). Lengths, charges and moments are r²SCAN's. A route is a chain of hops that carries H on without end, at least partly along the named direction, and its migration barrier is its highest point over that defect's lowest form. Each migration barrier counts from the lowest state in its own cell, so where the interface binds the mover it can have a higher one than the crystal and still carry more.", "known_errors": "In random cases without a gap, a second search, twice as hard and on another potential, changed the easiest direction's value by 0.03 eV on average (2% of the mean value), and by over 0.1 eV in 4 of 32, and the other direction's by 0.02 eV on average (1% of the mean value), and by over 0.1 eV in 3 of 32. In tests, mostly of metals' grain boundaries, a new search in a cell of about twice the area changed the easiest direction's value by 0.15 eV on average (8% of the mean value), and by over 0.1 eV in 7 of 12, and the other direction's by 0.13 eV on average (6% of the mean value), and by over 0.1 eV in 3 of 11. One ordered boundary or interface at 0 K isn't a real one, which is more disordered and has many routes. ", "lab_check": "This sort missed its lab check, of activation energies along wires' interfaces. Differences between liners or caps were off by 0.39 eV, or 128% of their measured size. Real liners and caps are often amorphous, and ours are crystals.", "clean_interface": {"method": "r²SCAN", "surface_cells_of_wire_and_partner": [9, 13], "angle_between_their_shortest_lattice_vectors_deg": 13.9, "wire_strain_percent": 0, "partner_principal_strains_percent": [1.5, 1.5], "wire_thickness_A": 12.5, "partner_thickness_A": 10.2, "wire_atoms_in_a_full_layer": 27, "wire_atoms_added_at_the_interface": 0, "wires_outer_layers": [{"atoms": 27, "spacing_from_the_partners_first_layer_A": 2.81}], "pairs_across_the_interface": {"Co-C": {"shortest_A": 3.48}, "Co-Si": {"shortest_A": 2.53, "within_2.84_A": {"pairs_per_nm2": 5.4, "mean_A": 2.58}}, "Si-C": {"shortest_A": 2.94}, "Si-Si": {"shortest_A": 2.36, "within_2.66_A": {"pairs_per_nm2": 8.2, "mean_A": 2.46}}}, "a_layer_of_the_wire": "It has 3 planes, over which its values are means. The outermost plane is 2.18 Å from the partner's first layer.", "work_of_separation_J_m2": 2.98, "work_of_parting_one_layer_within_the_wire_J_m2": 3.09, "found_by": "learned potentials' searches over translations and the number of the wire's formula units, with the lowest forms relaxed in r²SCAN. The orientation and termination were chosen, and the interface was kept sharp."}, "in_the_perfect_crystal": [{"defect": "H as an interstitial", "searched": {"PET-MAD": {"starts": 19, "forms": 1, "paths": 6}, "r²SCAN": {"forms": 1, "paths": 1, "further_tops_looked_at": 1}}, "forms": [{"form": "A", "H": {"neighbours_A": {"Co": [1.45], "Si": [1.99, 1.99, 2.0, 2.0]}, "next_atom_beyond_those_A": 2.88, "Voronoi_volume_A3": 8.7, "Bader_charge_e": -0.3}, "over_the_lowest_form_eV": {"r²SCAN": 0.0}}], "main_hops": [{"hop": 1, "between_forms": ["A", "A"], "atoms_that_move_A": [["H", 2.69]], "H_at_the_top": {"neighbours_A": {"Si": [1.63, 1.63], "Co": [1.69, 1.83]}, "next_atom_beyond_those_A": 2.85, "Voronoi_volume_A3": 9.1, "Bader_charge_e": -0.67}, "top_over_its_two_ends_eV": {"r²SCAN": [0.2, 0.2]}, "top_over_the_lowest_form_eV": {"r²SCAN": 0.2}}], "lowest_route_in_any_direction": {"hops_in_a_repeat": 2, "repeat_A": 3.76, "highest_hop": 1, "migration_barrier_eV": {"r²SCAN": 0.2, "PBEsol": 0.3, "RPBE": 0.21}}}], "at_the_interface": [{"defect": "H as an interstitial", "searched": {"PET-MAD": {"starts": 148, "forms": 49, "paths": 478}, "r²SCAN": {"forms": 8, "paths": 5, "further_tops_looked_at": 13}}, "forms": [{"form": "A", "H": {"height_A": -0.09, "neighbours_A": {"Si": [1.45]}, "next_atom_beyond_those_A": 2.33, "Voronoi_volume_A3": 10.9, "Bader_charge_e": -0.74}, "over_the_lowest_form_eV": {"r²SCAN": 0.0}}, {"form": "B", "H": {"height_A": -0.34, "neighbours_A": {"Co": [1.5], "Si": [1.73, 1.91]}, "next_atom_beyond_those_A": 2.43, "Voronoi_volume_A3": 9.5, "Bader_charge_e": -0.48}, "over_the_lowest_form_eV": {"r²SCAN": 0.6}}, {"form": "C", "H": {"height_A": -0.57, "neighbours_A": {"Co": [1.5], "Si": [1.7]}, "next_atom_beyond_those_A": 2.33, "Voronoi_volume_A3": 10.2, "Bader_charge_e": -0.42}, "over_the_lowest_form_eV": {"r²SCAN": 0.67}}, {"form": "D", "H": {"height_A": -0.25, "neighbours_A": {"Si": [1.63, 1.93], "Co": [1.73]}, "next_atom_beyond_those_A": 2.42, "Voronoi_volume_A3": 10.6, "Bader_charge_e": -0.6}, "over_the_lowest_form_eV": {"r²SCAN": 0.73}}, {"form": "E", "H": {"height_A": -0.25, "neighbours_A": {"Si": [1.65, 1.7], "Co": [1.83]}, "next_atom_beyond_those_A": 2.45, "Voronoi_volume_A3": 10.7, "Bader_charge_e": -0.72}, "over_the_lowest_form_eV": {"r²SCAN": 0.78}}, {"form": "F", "H": {"height_A": -0.27, "neighbours_A": {"Co": [1.5], "Si": [1.7, 1.84]}, "next_atom_beyond_those_A": 2.23, "Voronoi_volume_A3": 9.0, "Bader_charge_e": -0.55}, "over_the_lowest_form_eV": {"r²SCAN": 0.82}}, {"form": "G", "H": {"height_A": -0.27, "neighbours_A": {"Co": [1.52], "Si": [1.68]}, "next_atom_beyond_those_A": 1.95, "Voronoi_volume_A3": 9.1, "Bader_charge_e": -0.52}, "over_the_lowest_form_eV": {"r²SCAN": 1.04}}], "main_hops": [{"hop": 1, "between_forms": ["B", "F"], "atoms_that_move_A": [["H", 1.72]], "H_at_the_top": {"height_A": -0.35, "neighbours_A": {"Co": [1.45]}, "next_atom_beyond_those_A": 1.94, "Voronoi_volume_A3": 8.9, "Bader_charge_e": -0.27}, "top_over_its_two_ends_eV": {"r²SCAN": [0.24, 0.02]}, "top_over_the_lowest_form_eV": {"r²SCAN": 0.85}}, {"hop": 2, "between_forms": ["A", "E"], "atoms_that_move_A": [["H", 3.48]], "H_at_the_top": {"height_A": -0.13, "neighbours_A": {"Si": [1.59, 1.62]}, "next_atom_beyond_those_A": 2.15, "Voronoi_volume_A3": 10.3, "Bader_charge_e": -0.79}, "top_over_its_two_ends_eV": {"r²SCAN": [1.14, 0.36]}, "top_over_the_lowest_form_eV": {"r²SCAN": 1.14}}, {"hop": 3, "between_forms": ["C", "B"], "atoms_that_move_A": [["H", 2.35]], "H_at_the_top": {"height_A": -1.3, "neighbours_A": {"Co": [1.67, 1.91], "Si": [1.68, 1.76]}, "next_atom_beyond_those_A": 2.57, "Voronoi_volume_A3": 9.3}, "top_over_its_two_ends_eV": {"r²SCAN": [0.55, 0.62]}, "top_over_the_lowest_form_eV": {"r²SCAN": 1.22}}, {"hop": 4, "between_forms": ["G", "D"], "atoms_that_move_A": [["H", 2.04]], "H_at_the_top": {"height_A": -0.18, "neighbours_A": {"Si": [1.62, 1.74], "Co": [1.98]}, "next_atom_beyond_those_A": 2.28, "Voronoi_volume_A3": 9.9, "Bader_charge_e": -0.7}, "top_over_its_two_ends_eV": {"r²SCAN": [0.25, 0.55]}, "top_over_the_lowest_form_eV": {"r²SCAN": 1.29}}], "lowest_route_along_[-101]": {"hops_in_a_repeat": 7, "repeat_A": {"[-101]": 5.64, "[1-21]": 9.76}, "highest_hop": 4, "migration_barrier_eV": {"r²SCAN": 1.29, "PBEsol": 1.03, "RPBE": 1.16}}, "lowest_route_along_[1-21]": {"hops_in_a_repeat": 7, "repeat_A": {"[-101]": 5.64, "[1-21]": 9.76}, "highest_hop": 4, "migration_barrier_eV": {"r²SCAN": 1.29, "PBEsol": 1.03, "RPBE": 1.16}}}], "result": {"in the perfect crystal": {"migration_barrier_eV": {"r²SCAN": 0.2, "PBEsol": 0.3, "RPBE": 0.21}}, "along [-101]": {"migration_barrier_eV": {"r²SCAN": 1.29, "PBEsol": 1.03, "RPBE": 1.16}}, "along [1-21]": {"migration_barrier_eV": {"r²SCAN": 1.29, "PBEsol": 1.03, "RPBE": 1.16}}, "segregation_energy_eV_negative_if_bound": {"r²SCAN": -1.14, "PBEsol": -0.83, "RPBE": -1.05}, "easiest_top_over_the_lowest_state_in_the_perfect_crystal_eV": {"r²SCAN": 0.15, "PBEsol": 0.2, "RPBE": 0.11}, "easiest_direction_less_the_perfect_crystal_eV": {"r²SCAN": 1.09, "PBEsol": 0.72, "RPBE": 0.95}, "agreement": "The methods agree on the sign. In r²SCAN, PBEsol and RPBE the migration barrier is higher along the interface. They span 0.37 eV, or 34% of the largest.", "with_the_segregation_energy_counted": {"about": "That difference plus the segregation energy is the change in the activation energy of the flux that this defect carries, while it's dilute and in equilibrium with the perfect crystal. A strongly bound one soon fills its sites, and then gains less. Another defect may carry more.", "easiest_direction_less_the_perfect_crystal_eV": {"r²SCAN": -0.05, "PBEsol": -0.1, "RPBE": -0.1}, "agreement": "In PBEsol and RPBE that flux has a lower activation energy along the interface. In r²SCAN the difference is within 0.05 eV of zero. They span 0.05 eV, or 50% of the largest."}, "log10_rates": {"about": "The common logarithm of (kT/h) exp(−E/kT), per second, with that migration barrier as E. The prefactor is assumed, and entropies and correlation are left out, so it may be off by a few powers of ten. It's for a defect that is already there.", "at_100_C": {"easiest direction": {"r²SCAN": -4.5, "PBEsol": -1.0, "RPBE": -2.8, "spread": 3.5}, "perfect crystal": {"r²SCAN": 10.2, "PBEsol": 8.8, "RPBE": 10.1, "spread": 1.4}}, "at_400_C": {"easiest direction": {"r²SCAN": 3.5, "PBEsol": 5.4, "RPBE": 4.5, "spread": 1.9}, "perfect crystal": {"r²SCAN": 11.6, "PBEsol": 10.9, "RPBE": 11.6, "spread": 0.7}}}}, "structures": {"of": "H as an interstitial, at the interface, relaxed in r²SCAN", "cell_A": [[11.2757, 0.0, 0.0], [-5.6379, 9.765, 0.0], [0.0, 0.0, 22.6216]], "interface_at_z_A": 11.31, "symbols": "Si Si Si Si Si Si Si Si Si Co Co Co Co Co Co Co Co Co Si Si Si Si Si Si Si Si Si Si Si Si Si Si Si Si Si Si Si Si Si Si C C C C C C C C C C C C C Si Si Si Si Si Si Si Si Si Co Co Co Co Co Co Co Co Co Si Si Si Si Si Si Si Si Si Si Si Si Si Si Si Si Si Si Co Co Co Co Co Co Co Co Co Si Si Si Si Si Si Si Si Si Si Si Si Si Si Si Si Si Si Co Co Co Co Co Co Co Co Co Si Si Si Si Si Si Si Si Si Si Si Si Si Si Si Si Si Si Si Si Si Si C C C C C C C C C C C C C Si Si Si Si Si Si Si Si Si Si Si Si Si C C C C C C C C C C C C C Si Si Si Si Si Si Si Si Si Si Si Si Si C C C C C C C C C C C C C H", "lowest_form_A": [[0.0, 0.0, 22.28], [-1.45, 3.33, 22.35], [-3.43, 6.1, 22.3], [-2.02, 9.36, 22.35], [2.08, 3.74, 22.3], [0.0, 6.51, 22.53], [1.36, 9.69, 22.3], [5.64, 3.26, 22.18], [3.49, 6.84, 22.35], [3.52, 9.18, 0.22], [7.62, 2.18, 0.18], [5.58, 5.51, 0.18], [-4.07, 8.22, 0.22], [0.56, 2.13, 0.22], [-1.73, 5.23, 0.85], [-0.24, 8.65, 0.85], [3.72, 2.08, 0.18], [1.98, 5.65, 0.85], [9.61, 1.35, 1.14], [7.44, 4.28, 1.16], [5.31, 7.64, 1.14], [2.0, 0.78, 1.14], [0.26, 4.25, 1.18], [-2.08, 7.42, 1.18], [5.62, 1.18, 1.16], [3.86, 4.31, 1.16], [1.83, 7.86, 1.18], [9.04, 2.17, 20.0], [0.0, 0.0, 19.83], [0.77, 2.98, 19.95], [-3.44, 7.62, 19.95], [3.0, 0.85, 20.0], [3.9, 3.78, 19.94], [-1.33, 5.28, 19.96], [-0.4, 8.28, 19.96], [6.06, 1.49, 19.94], [6.96, 4.5, 19.94], [1.74, 5.97, 19.96], [2.68, 8.94, 19.95], [4.88, 6.74, 20.0], [-0.99, 3.49, 20.52], [1.18, 1.27, 20.56], [2.13, 4.2, 20.49], [-2.11, 8.88, 20.52], [4.35, 2.07, 20.63], [5.26, 4.96, 20.63], [0.0, 6.51, 20.6], [0.94, 9.51, 20.49], [7.31, 2.73, 20.63], [-3.06, 5.83, 20.49], [3.12, 7.15, 20.52], [9.59, 0.39, 20.56], [6.15, 8.11, 20.56], [-3.86, 8.56, 2.62], [0.16, 2.14, 2.62], [-1.92, 5.46, 2.99], [0.06, 8.7, 2.99], [3.75, 2.14, 2.61], [1.87, 5.36, 2.99], [3.71, 8.82, 2.62], [7.55, 2.17, 2.61], [5.62, 5.45, 2.61], [5.52, 7.61, 3.4], [9.47, 1.19, 3.4], [7.47, 4.34, 3.43], [-1.89, 7.64, 3.45], [1.94, 0.97, 3.4], [-0.04, 4.3, 3.46], [1.93, 7.58, 3.45], [5.67, 1.12, 3.42], [3.78, 4.29, 3.43], [0.0, -0.0, 4.26], [9.36, 3.27, 4.3], [7.43, 6.54, 4.25], [3.79, 0.03, 4.3], [1.9, 3.16, 4.25], [0.0, 6.51, 4.32], [7.59, 0.06, 4.25], [5.64, 3.25, 4.24], [3.77, 6.47, 4.3], [-1.88, 7.59, 5.77], [1.88, 1.06, 5.75], [0.01, 4.33, 5.78], [1.88, 7.6, 5.77], [5.63, 1.08, 5.75], [3.77, 4.35, 5.75], [5.62, 7.61, 5.76], [9.43, 1.09, 5.76], [7.53, 4.33, 5.76], [-3.75, 6.5, 6.53], [0.0, -0.0, 6.6], [-1.85, 3.26, 6.57], [0.0, 6.51, 6.57], [-1.88, 9.74, 6.57], [1.89, 3.26, 6.53], [3.74, 6.53, 6.57], [1.87, 9.76, 6.53], [5.64, 3.25, 6.51], [-3.77, 8.65, 7.37], [0.04, 2.17, 7.37], [-1.86, 5.42, 7.36], [-0.01, 8.67, 7.36], [3.77, 2.16, 7.23], [1.88, 5.44, 7.36], [3.75, 8.71, 7.37], [7.53, 2.18, 7.23], [5.63, 5.43, 7.23], [0.0, 6.51, 8.83], [-1.92, 9.69, 8.84], [1.93, 3.33, 8.81], [3.72, 6.59, 8.84], [7.43, 0.01, 8.81], [5.64, 3.26, 8.79], [7.56, 6.43, 8.81], [0.0, -0.0, 8.89], [-1.79, 3.25, 8.84], [-1.78, 5.36, 9.79], [-3.81, 8.51, 9.73], [0.18, 2.2, 9.72], [1.89, 5.54, 9.79], [-0.1, 8.63, 9.79], [3.76, 2.14, 9.45], [5.62, 5.45, 9.45], [3.65, 8.81, 9.72], [7.55, 2.18, 9.45], [-1.94, 7.51, 10.22], [2.02, 0.96, 10.24], [0.11, 4.33, 10.22], [1.84, 7.69, 10.22], [5.67, 1.12, 10.16], [3.78, 4.3, 10.16], [5.47, 7.54, 10.24], [9.44, 1.27, 10.24], [7.47, 4.34, 10.16], [-3.45, 7.61, 12.39], [-1.36, 5.28, 12.27], [-0.38, 8.3, 12.27], [0.78, 2.97, 12.39], [1.75, 5.95, 12.27], [2.68, 8.95, 12.39], [2.98, 0.8, 12.46], [3.9, 3.78, 12.46], [4.85, 6.78, 12.46], [0.0, 0.0, 12.66], [6.06, 1.49, 12.46], [6.96, 4.5, 12.46], [9.1, 2.18, 12.46], [-2.13, 8.82, 13.02], [0.0, 6.51, 12.92], [0.92, 9.5, 13.01], [2.14, 4.22, 13.01], [3.07, 7.2, 13.02], [9.53, 0.46, 13.15], [4.32, 2.02, 13.06], [5.23, 5.01, 13.06], [6.12, 8.02, 13.15], [1.27, 1.29, 13.15], [7.37, 2.73, 13.06], [-3.05, 5.81, 13.01], [-0.93, 3.51, 13.02], [-3.02, 5.78, 14.92], [-0.89, 3.51, 14.91], [0.0, 6.51, 14.85], [1.3, 1.28, 15.0], [2.15, 4.25, 14.92], [3.05, 7.23, 14.91], [-2.14, 8.78, 14.91], [4.33, 2.01, 14.96], [5.22, 5.01, 14.96], [6.11, 8.01, 15.0], [0.88, 9.5, 14.92], [7.37, 2.74, 14.96], [9.52, 0.48, 15.0], [-1.72, 7.02, 15.52], [0.42, 4.76, 15.52], [1.31, 7.74, 15.52], [2.6, 2.53, 15.58], [3.48, 5.5, 15.55], [4.34, 8.48, 15.56], [4.78, 0.26, 15.55], [5.64, 3.26, 15.56], [6.53, 6.25, 15.58], [-3.87, 9.29, 15.56], [7.79, 0.99, 15.58], [8.67, 4.01, 15.55], [-0.46, 1.77, 15.56], [8.68, 3.99, 17.45], [-0.46, 1.76, 17.44], [0.42, 4.77, 17.42], [-3.88, 9.29, 17.44], [2.59, 2.54, 17.46], [3.48, 5.52, 17.45], [-1.72, 7.02, 17.42], [4.76, 0.26, 17.45], [5.64, 3.26, 17.45], [6.55, 6.26, 17.46], [1.31, 7.74, 17.42], [7.79, 0.97, 17.46], [4.35, 8.48, 17.44], [-1.3, 5.27, 18.06], [0.83, 3.01, 18.05], [1.73, 6.0, 18.06], [3.02, 0.8, 18.09], [3.92, 3.77, 18.07], [4.82, 6.75, 18.09], [-0.42, 8.26, 18.06], [6.06, 1.5, 18.07], [6.95, 4.49, 18.07], [-3.44, 7.55, 18.05], [2.62, 8.97, 18.05], [9.08, 2.22, 18.09], [0.0, 0.0, 17.98], [0.0, 0.0, 11.22]], "top_of_the_easiest_route_A": [[0.0, 0.0, 22.28], [-1.45, 3.33, 22.35], [-3.43, 6.1, 22.3], [-2.02, 9.36, 22.35], [2.08, 3.74, 22.3], [0.0, 6.51, 22.53], [1.36, 9.69, 22.3], [5.64, 3.26, 22.18], [3.49, 6.84, 22.35], [3.52, 9.18, 0.22], [7.62, 2.18, 0.18], [5.58, 5.51, 0.18], [-4.07, 8.22, 0.22], [0.56, 2.13, 0.22], [-1.73, 5.23, 0.85], [-0.24, 8.65, 0.85], [3.72, 2.08, 0.18], [1.98, 5.65, 0.85], [9.61, 1.35, 1.14], [7.44, 4.28, 1.16], [5.31, 7.64, 1.14], [2.0, 0.78, 1.14], [0.26, 4.25, 1.18], [-2.08, 7.42, 1.18], [5.62, 1.18, 1.16], [3.86, 4.31, 1.16], [1.83, 7.86, 1.18], [9.04, 2.17, 20.0], [0.0, 0.0, 19.83], [0.77, 2.98, 19.95], [-3.44, 7.62, 19.95], [3.0, 0.85, 20.0], [3.9, 3.78, 19.94], [-1.33, 5.28, 19.96], [-0.4, 8.28, 19.96], [6.06, 1.49, 19.94], [6.96, 4.5, 19.94], [1.74, 5.97, 19.96], [2.68, 8.94, 19.95], [4.88, 6.74, 20.0], [-0.99, 3.49, 20.52], [1.18, 1.27, 20.56], [2.13, 4.2, 20.49], [-2.11, 8.88, 20.52], [4.35, 2.07, 20.63], [5.26, 4.96, 20.63], [0.0, 6.51, 20.6], [0.94, 9.51, 20.49], [7.31, 2.73, 20.63], [-3.06, 5.83, 20.49], [3.12, 7.15, 20.52], [9.59, 0.39, 20.56], [6.15, 8.11, 20.56], [-3.76, 8.55, 2.64], [0.25, 2.12, 2.63], [-1.73, 5.41, 3.0], [0.2, 8.65, 2.99], [3.84, 2.11, 2.6], [2.07, 5.31, 2.98], [3.79, 8.81, 2.62], [7.64, 2.15, 2.6], [5.72, 5.42, 2.61], [5.62, 7.58, 3.4], [9.57, 1.16, 3.4], [7.62, 4.33, 3.41], [-1.76, 7.61, 3.42], [2.04, 0.94, 3.4], [0.15, 4.27, 3.49], [2.07, 7.53, 3.46], [5.78, 1.08, 3.42], [3.96, 4.21, 3.46], [0.12, -0.03, 4.24], [9.53, 3.23, 4.3], [7.58, 6.5, 4.24], [3.92, -0.01, 4.3], [2.06, 3.12, 4.25], [0.16, 6.47, 4.32], [7.72, 0.03, 4.25], [5.83, 3.2, 4.29], [3.92, 6.39, 4.3], [-1.7, 7.53, 5.76], [2.08, 1.01, 5.74], [0.22, 4.28, 5.8], [2.08, 7.54, 5.79], [5.83, 1.01, 5.76], [4.01, 4.26, 5.77], [5.81, 7.54, 5.74], [9.62, 1.05, 5.75], [7.74, 4.27, 5.76], [-3.56, 6.44, 6.53], [0.23, -0.07, 6.54], [-1.64, 3.21, 6.58], [0.19, 6.47, 6.58], [-1.69, 9.68, 6.58], [2.11, 3.21, 6.53], [3.96, 6.42, 6.55], [2.09, 9.72, 6.54], [5.91, 3.15, 6.57], [-3.55, 8.57, 7.38], [0.26, 2.1, 7.33], [-1.66, 5.36, 7.38], [0.22, 8.63, 7.35], [3.99, 2.1, 7.23], [2.08, 5.38, 7.36], [3.99, 8.61, 7.28], [7.81, 2.1, 7.39], [5.85, 5.34, 7.27], [0.22, 6.46, 8.84], [-1.69, 9.61, 8.84], [2.19, 3.27, 8.81], [4.03, 6.4, 8.8], [7.78, -0.04, 8.81], [6.0, 3.09, 8.85], [7.77, 6.34, 8.82], [0.33, -0.09, 8.83], [-1.52, 3.17, 8.84], [-1.58, 5.31, 9.82], [-3.58, 8.4, 9.82], [0.43, 2.13, 9.64], [2.1, 5.5, 9.78], [0.2, 8.63, 9.7], [4.04, 2.06, 9.43], [5.9, 5.24, 9.51], [4.05, 8.62, 9.54], [8.04, 2.03, 9.79], [-1.62, 7.49, 10.23], [2.26, 0.9, 10.22], [0.33, 4.25, 10.22], [2.18, 7.63, 10.1], [5.95, 1.09, 10.22], [3.98, 4.22, 10.17], [5.75, 7.35, 10.26], [9.95, 0.93, 10.32], [7.76, 4.22, 10.23], [-3.55, 7.68, 12.3], [-1.41, 5.31, 12.24], [-0.51, 8.29, 12.4], [0.72, 3.03, 12.39], [1.71, 5.96, 12.28], [2.5, 8.99, 12.57], [2.92, 0.83, 12.48], [3.85, 3.8, 12.48], [4.78, 6.84, 12.45], [-0.18, 0.09, 12.47], [5.96, 1.51, 12.51], [6.88, 4.56, 12.45], [8.91, 2.24, 12.36], [-2.23, 8.84, 13.04], [-0.04, 6.51, 12.94], [0.77, 9.52, 13.12], [2.09, 4.25, 13.03], [3.0, 7.24, 13.03], [9.37, 0.52, 13.12], [4.24, 2.05, 13.09], [5.16, 5.07, 13.06], [6.01, 8.13, 13.07], [1.16, 1.3, 13.07], [7.25, 2.78, 13.08], [-3.12, 5.87, 12.98], [-1.03, 3.52, 12.96], [-3.08, 5.82, 14.89], [-0.96, 3.53, 14.88], [-0.04, 6.52, 14.86], [1.21, 1.29, 14.95], [2.1, 4.28, 14.93], [2.99, 7.26, 14.93], [-2.22, 8.8, 14.93], [4.26, 2.04, 14.98], [5.16, 5.05, 14.96], [6.03, 8.07, 14.95], [0.79, 9.52, 14.99], [7.3, 2.78, 14.97], [9.44, 0.52, 14.99], [-1.76, 7.04, 15.52], [0.36, 4.77, 15.51], [1.25, 7.76, 15.54], [2.53, 2.54, 15.57], [3.42, 5.52, 15.56], [4.28, 8.52, 15.55], [4.7, 0.28, 15.59], [5.58, 3.29, 15.57], [6.47, 6.3, 15.55], [-3.94, 9.31, 15.55], [7.72, 1.02, 15.6], [8.61, 4.04, 15.54], [-0.53, 1.79, 15.54], [8.64, 4.01, 17.44], [-0.5, 1.78, 17.43], [0.38, 4.77, 17.42], [-3.92, 9.3, 17.43], [2.54, 2.54, 17.46], [3.45, 5.53, 17.46], [-1.75, 7.03, 17.42], [4.72, 0.27, 17.48], [5.6, 3.27, 17.45], [6.51, 6.29, 17.44], [1.27, 7.75, 17.44], [7.76, 0.99, 17.47], [4.32, 8.5, 17.43], [-1.33, 5.28, 18.06], [0.79, 3.02, 18.05], [1.7, 6.0, 18.06], [2.99, 0.81, 18.09], [3.88, 3.78, 18.07], [4.8, 6.77, 18.08], [-0.45, 8.27, 18.07], [6.02, 1.52, 18.07], [6.92, 4.51, 18.06], [-3.46, 7.56, 18.05], [2.59, 8.98, 18.05], [9.05, 2.23, 18.08], [-0.03, 0.02, 17.98], [7.2, -1.05, 11.13]]}, "run_times": ["search for forms and paths on the learned potential PET-MAD (213 atoms): 7,245 s on 16 vCPUs (AMD EPYC).", "r²SCAN relaxations of forms, paths and saddles in the DFT code, 29 runs (97 to 213 atoms): 146 to 3,767 s each on 8 vCPUs (AMD EPYC, AMD EPYC 9755, Intel Xeon, Intel Xeon 6975P-C).", "search for forms and paths on the learned potential PET-MAD, 12 runs (97 to 213 atoms): 3 to 2,785 s each on 8 vCPUs (AMD EPYC, Intel Xeon).", "r²SCAN single point, with a search for lower electronic states, in the DFT code, 11 runs (213 atoms): 41 to 58 s each on one H100.", "PBEsol stresses of the perfect crystal, for its lattice, in the DFT code (3 atoms): 6 s on 16 vCPUs (AMD EPYC).", "PBEsol single point, with a search for lower electronic states, in the DFT code, 3 runs (212 to 213 atoms): 23 to 28 s each on one H100.", "RPBE stresses of the perfect crystal, for its lattice, in the DFT code (3 atoms): 6 s on 16 vCPUs (AMD EPYC).", "RPBE single point, with a search for lower electronic states, in the DFT code, 3 runs (212 to 213 atoms): 26 to 28 s each on one H100.", "r²SCAN single point, with a search for lower electronic states, in the DFT code (212 atoms): 608 s on 16 vCPUs (AMD EPYC).", "r²SCAN single point, with a search for lower electronic states, in the DFT code, 3 runs (96 to 97 atoms): 340 to 692 s each on 8 vCPUs (AMD EPYC, Intel Xeon).", "PBEsol single point, with a search for lower electronic states, in the DFT code, 3 runs (96 to 97 atoms): 219 to 240 s each on 8 vCPUs (AMD EPYC, Intel Xeon).", "RPBE single point, with a search for lower electronic states, in the DFT code, 3 runs (96 to 97 atoms): 174 to 239 s each on 8 vCPUs (AMD EPYC, Intel Xeon)."]}